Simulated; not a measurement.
{"material": "Pm-3m KZnF₃(100) on Fm-3m Cs₂TeBr₆(100)", "family": "junctions of semiconductors and insulators", "design": {"substrate": "Cs2TeBr6", "film": "KZnF3", "fit": 1}, "method": "One abrupt interface between two stoichiometric slabs in vacuum, at 0 K, with the film strained to the substrate. Indices are on the axes of each space group's standard setting. Each crystal was relaxed beforehand in r²SCAN+rVV10 in VASP. The learned potential PET-MAD ranked its faces and endings, and with D3 chose the arrangement, and but for magnetic metals and some other magnets set the film's thinning and inner displacements and each slab's far face, which DFT holds as they are. r²SCAN+rVV10 in our DFT code (PAW, 480 eV, dipole correction) relaxed up to 6 Å on each side of the interface, and the same atoms of each slab alone, for up to three pairs of endings. The values are those of the pair with the highest work of separation less the cost of its two cuts, which is the potential's less what the bare slabs gain in DFT. Band edges are those of the unstrained bulk crystals in HSE06, plus any spin–orbit shift from r²SCAN in VASP, lined up by the atoms' potentials in each slab's middle, and followed to the interface along any field there.", "check_against_measurements": {"summary": "The valence offsets were compared with published measurements on 103 pairs, whatever face was measured, and the conduction offsets on 40, many of them derived from measured gaps. They were 0.91 and 0.93 eV off (root mean square). Half of the valence offsets were within 0.38 eV, but 19 missed by over 1 eV, and the worst by 3.9 eV. Sorted afterwards, those with a face that is said to be made neutral by a partly filled plane, or with a warning of a field, did no better than predicting no change, and those with a gap of over 6 eV were about 1.2 eV off. The work and the dipole are unchecked. About a fifth of the library was added after this comparison: most of its magnets, ordered alloys and semimetals, every crystal of over 24 atoms, and those with Pr, Nd or a noble gas.", "properties": {"valence offset": {"bar": "missed, with a mean error in a change of 0.92 eV, against a bar of 0.35 and 1.76 for predicting no change", "least_change_taken_as_resolved": "0.95 eV"}, "conduction offset": {"bar": "missed, with a mean error in a change of 0.70 eV, against a bar of 0.35 and 1.42 for predicting no change", "least_change_taken_as_resolved": "0.95 eV"}}}, "known_limit": "An outer plane is only partly filled on Cs₂TeBr₆(100) (which keeps CsBr of a plane of Cs₂Br₂). Such a face's bare levels may be far from a real surface's, and so may the line-up where the crystals hardly bond. The comparison with measurements didn't count these among its partly filled polar planes. Our DFT code often warns that a k-mesh, which is shifted off Γ, lacks the crystal's symmetry. For 107 bulk crystals with that warning, the HSE06 gaps were within 0.1 eV of VASP's. Its effect on the slabs is untested.", "warnings": ["Nothing tests whether the two crystals would react, or whether this interface could be grown. Other faces, endings or oxygen contents can give very different values."], "caution": "Some of these results are doubtful; see the notes after them.", "substrate": {"formula": "Cs2TeBr6", "space_group": "Fm-3m", "lattice_lengths_A": [10.878, 10.878, 10.878], "face": "(100)", "cells_in_the_ending": 1, "outer_planes_before_relaxing": "CsBr, TeBr₄ at 2.7 Å", "hse06_gap_eV": 2.44, "r2scan_rvv10_gap_without_spin_orbit_coupling_eV": 2.11, "spin_orbit_coupling_included": true, "bare_ionisation_energy_eV": 5.43, "bare_electron_affinity_eV": 3.0}, "film": {"formula": "KZnF3", "space_group": "Pm-3m", "lattice_lengths_A": [4.034, 4.034, 4.034], "face": "(100)", "cells_in_the_ending": 1, "outer_planes_before_relaxing": "ZnF₂, KF at 2.0 Å", "note": "The lattice lengths are the unstrained crystal's, and the bare levels the strained film's.", "hse06_gap_eV": 6.38, "r2scan_rvv10_gap_without_spin_orbit_coupling_eV": 4.61, "spin_orbit_coupling_included": true, "bare_ionisation_energy_eV": 8.24, "bare_electron_affinity_eV": 1.86}, "fit": "4 cells of KZnF₃(100) on 1 of Cs₂TeBr₆(100), with [001] along [011], in 59.2 Å² and 136 atoms; the film is strained by −4.7% and −4.7% in the plane and +4.2% along its normal", "values": {"valence_offset_eV": -2.99, "conduction_offset_eV": 0.95, "work_of_separation_J_per_m2": 0.21, "shortest_distance_across_A": 3.2, "interface_dipole_eV": -0.19, "alignment": "straddling (type I), with the lower conduction edge in Cs₂TeBr₆ and the higher valence edge in Cs₂TeBr₆"}, "standard_errors": {}, "definitions": {"valence_offset_eV": "The film's valence edge less the substrate's.", "conduction_offset_eV": "The film's conduction edge less the substrate's.", "work_of_separation_J_per_m2": "The energy to part the interface into two relaxed slabs, with the film still strained.", "shortest_distance_across_A": "The shortest distance between an atom of the substrate and one of the film.", "interface_dipole_eV": "How far joining raises the film's levels against the substrate's, from where a common vacuum level puts them."}, "search": ["the learned potential PET-MAD, with D3's dispersion, relaxed 32 placings of 2 pairs of endings, and has a work of separation of 0.22 J/m² for this one", "Cs₂TeBr₆ ends, before relaxing and in one cell of its face, in CsBr, TeBr₄ at 2.7 Å", "KZnF₃ ends, before relaxing and in one cell of its face, in ZnF₂, KF at 2.0 Å"], "other_endings": ["in the same DFT with KZnF₃ ending in KF, ZnF₂ at 2.0 Å, which ranks 0.06 J/m² behind: valence offset −2.05 eV, conduction offset +1.89 eV, dipole −0.67 eV and work of separation 0.16 J/m² (its joined cell's furthest atom, of F, moved 0.39 Å; less sure, for a field in a slab)"], "bonding": "shortest distance across 3.20 Å (F–Br, the film's atom first); contacts within 1.17 times their covalent radii and 0.7 Å of both atoms' shortest: F–Cs 6.8 per nm² at 3.23–3.31 Å", "structure": {"cell_A": [[7.692, 0.0, 0.0], [0.0, 7.692, 0.0], [0.0, 0.0, 57.6]], "symbols": "Cs Br Te Br Br Br Br Br Cs Cs Br Te Br Br Br Br Br Cs Cs Br Te Br Br Br Br Br Cs Cs Br Te Br Br Br Br Br Cs K F Zn F F K F Zn F F K F Zn F F K F Zn F F K F Zn F F K F Zn F F K F Zn F F K F Zn F F K F Zn F F K F Zn F F K F Zn F F K F Zn F F K F Zn F F K F Zn F F K F Zn F F K F Zn F F K F Zn F F K F Zn F F K F Zn F F K F Zn F F", "substrate_atoms": 36, "positions_from_the_learned_potential_A": [[3.85, 0.0, 7.59], [3.85, 3.85, 7.15], [3.85, 3.85, 9.9], [1.93, 5.76, 9.97], [5.76, 1.92, 9.96], [1.93, 1.93, 9.96], [5.77, 5.76, 9.96], [3.86, 3.85, 12.61], [0.01, 3.84, 12.66], [3.85, 7.69, 12.71], [0.0, 7.69, 12.69], [0.0, 0.0, 15.41], [5.77, 1.92, 15.41], [1.92, 5.77, 15.41], [5.77, 5.77, 15.41], [1.92, 1.92, 15.41], [0.0, 0.0, 18.13], [3.85, 0.0, 18.13], [0.0, 3.85, 18.13], [3.85, 3.85, 18.14], [3.85, 3.85, 20.85], [1.93, 5.77, 20.85], [5.77, 1.93, 20.85], [1.93, 1.93, 20.85], [5.77, 5.77, 20.85], [3.86, 3.85, 23.55], [0.0, 3.85, 23.61], [3.85, 0.0, 23.68], [7.67, 0.02, 23.58], [0.01, 0.02, 26.32], [5.8, 1.94, 26.33], [1.92, 5.79, 26.28], [5.79, 5.8, 26.33], [1.93, 1.94, 26.28], [0.06, 0.03, 29.01], [0.04, 3.89, 28.78], [0.05, 0.06, 50.34], [1.97, 5.82, 50.45], [1.97, 5.83, 48.37], [1.97, 0.06, 48.34], [0.05, 5.82, 48.34], [0.05, 0.05, 46.25], [1.98, 5.82, 46.26], [1.98, 5.83, 44.17], [1.98, 0.06, 44.17], [0.05, 5.83, 44.17], [0.05, 0.06, 42.07], [1.98, 5.83, 42.07], [1.98, 5.83, 39.97], [1.98, 0.06, 39.97], [0.05, 5.83, 39.97], [0.05, 0.06, 37.86], [1.98, 5.83, 37.86], [1.98, 5.82, 35.78], [2.32, 0.06, 35.7], [0.05, 6.17, 35.74], [0.05, 0.05, 33.62], [1.97, 5.74, 33.64], [1.97, 5.81, 31.61], [1.82, 0.06, 31.67], [0.05, 5.59, 31.49], [3.9, 0.06, 50.34], [5.82, 5.82, 50.45], [5.82, 5.83, 48.37], [5.82, 0.06, 48.34], [3.9, 5.82, 48.34], [3.9, 0.05, 46.25], [5.82, 5.82, 46.26], [5.82, 5.83, 44.17], [5.82, 0.06, 44.17], [3.9, 5.83, 44.17], [3.9, 0.06, 42.07], [5.82, 5.83, 42.07], [5.82, 5.83, 39.97], [5.82, 0.06, 39.97], [3.9, 5.83, 39.97], [3.9, 0.06, 37.86], [5.82, 5.83, 37.86], [5.82, 5.83, 35.78], [5.48, 0.06, 35.71], [3.9, 5.47, 35.72], [3.89, 0.06, 33.57], [5.83, 5.75, 33.65], [5.82, 5.82, 31.61], [5.96, 0.06, 31.67], [3.9, 5.96, 31.53], [0.05, 3.9, 50.34], [1.97, 1.98, 50.45], [1.97, 1.98, 48.37], [1.97, 3.9, 48.34], [0.05, 1.98, 48.34], [0.05, 3.9, 46.25], [1.98, 1.98, 46.26], [1.98, 1.98, 44.17], [1.98, 3.9, 44.17], [0.05, 1.98, 44.17], [0.05, 3.9, 42.07], [1.98, 1.98, 42.07], [1.98, 1.98, 39.97], [1.98, 3.9, 39.97], [0.05, 1.98, 39.97], [0.05, 3.9, 37.86], [1.98, 1.98, 37.86], [1.98, 1.99, 35.78], [1.62, 3.9, 35.77], [0.05, 1.64, 35.73], [0.05, 3.9, 33.64], [1.97, 2.06, 33.64], [1.98, 1.99, 31.61], [2.12, 3.9, 31.17], [0.05, 2.21, 31.48], [3.9, 3.9, 50.34], [5.82, 1.98, 50.45], [5.82, 1.98, 48.37], [5.82, 3.9, 48.34], [3.9, 1.98, 48.34], [3.9, 3.9, 46.25], [5.82, 1.98, 46.26], [5.82, 1.98, 44.17], [5.82, 3.9, 44.17], [3.9, 1.98, 44.17], [3.9, 3.9, 42.07], [5.82, 1.98, 42.07], [5.82, 1.98, 39.97], [5.82, 3.9, 39.97], [3.9, 1.98, 39.97], [3.9, 3.9, 37.86], [5.82, 1.98, 37.86], [5.82, 1.98, 35.78], [6.17, 3.91, 35.77], [3.9, 2.33, 35.72], [3.9, 3.9, 33.54], [5.83, 2.05, 33.65], [5.82, 1.99, 31.62], [5.68, 3.9, 31.19], [3.9, 1.84, 31.53]], "relaxed_positions_A": [[3.85, 0.0, 7.59], [3.85, 3.85, 7.15], [3.85, 3.85, 9.9], [1.93, 5.76, 9.97], [5.76, 1.92, 9.96], [1.93, 1.93, 9.96], [5.77, 5.76, 9.96], [3.86, 3.85, 12.61], [0.01, 3.84, 12.66], [3.85, 7.69, 12.71], [0.0, 7.69, 12.69], [0.0, 0.0, 15.41], [5.77, 1.92, 15.41], [1.92, 5.77, 15.41], [5.77, 5.77, 15.41], [1.92, 1.92, 15.41], [0.0, 0.0, 18.13], [3.85, 0.0, 18.13], [0.0, 3.85, 18.13], [3.85, 3.85, 18.14], [3.85, 3.85, 20.85], [1.93, 5.77, 20.85], [5.77, 1.93, 20.85], [1.93, 1.93, 20.85], [5.77, 5.77, 20.85], [3.85, 3.85, 23.56], [-0.0, 3.85, 23.57], [3.85, 0.0, 23.61], [7.68, 0.01, 23.6], [0.01, 0.02, 26.3], [5.78, 1.94, 26.31], [1.93, 5.78, 26.27], [5.78, 5.78, 26.31], [1.93, 1.94, 26.28], [0.04, 0.02, 29.05], [0.04, 3.87, 28.71], [0.05, 0.05, 50.32], [1.97, 5.82, 50.43], [1.97, 5.82, 48.35], [1.97, 0.05, 48.32], [0.05, 5.82, 48.32], [0.05, 0.05, 46.23], [1.97, 5.82, 46.25], [1.97, 5.82, 44.15], [1.97, 0.05, 44.15], [0.05, 5.82, 44.15], [0.05, 0.05, 42.05], [1.97, 5.82, 42.05], [1.97, 5.82, 39.95], [1.97, 0.05, 39.95], [0.05, 5.82, 39.95], [0.05, 0.05, 37.85], [1.97, 5.82, 37.85], [1.98, 5.82, 35.75], [2.32, 0.05, 35.7], [0.05, 6.17, 35.73], [0.05, 0.05, 33.61], [1.97, 5.74, 33.64], [1.97, 5.82, 31.58], [1.85, 0.05, 31.71], [0.05, 5.59, 31.53], [3.89, 0.05, 50.32], [5.81, 5.82, 50.43], [5.82, 5.82, 48.35], [5.82, 0.05, 48.32], [3.89, 5.82, 48.32], [3.89, 0.05, 46.23], [5.82, 5.82, 46.25], [5.82, 5.82, 44.15], [5.82, 0.05, 44.15], [3.9, 5.82, 44.15], [3.9, 0.05, 42.05], [5.82, 5.82, 42.05], [5.82, 5.82, 39.95], [5.82, 0.05, 39.95], [3.9, 5.82, 39.95], [3.9, 0.05, 37.85], [5.82, 5.82, 37.85], [5.82, 5.82, 35.75], [5.47, 0.05, 35.7], [3.9, 5.47, 35.72], [3.89, 0.05, 33.56], [5.82, 5.74, 33.64], [5.82, 5.82, 31.58], [5.94, 0.05, 31.71], [3.89, 5.95, 31.52], [0.05, 3.9, 50.32], [1.97, 1.98, 50.43], [1.97, 1.98, 48.35], [1.97, 3.9, 48.32], [0.05, 1.97, 48.32], [0.05, 3.9, 46.23], [1.97, 1.98, 46.25], [1.97, 1.98, 44.15], [1.97, 3.9, 44.15], [0.05, 1.98, 44.15], [0.05, 3.9, 42.05], [1.97, 1.98, 42.05], [1.97, 1.98, 39.95], [1.97, 3.9, 39.95], [0.05, 1.98, 39.95], [0.05, 3.9, 37.85], [1.97, 1.98, 37.85], [1.98, 1.98, 35.75], [1.62, 3.9, 35.77], [0.05, 1.63, 35.73], [0.05, 3.9, 33.62], [1.97, 2.06, 33.64], [1.97, 1.98, 31.58], [2.11, 3.9, 31.2], [0.05, 2.2, 31.52], [3.89, 3.9, 50.32], [5.81, 1.98, 50.43], [5.82, 1.98, 48.35], [5.82, 3.9, 48.32], [3.89, 1.97, 48.32], [3.89, 3.9, 46.23], [5.82, 1.98, 46.25], [5.82, 1.98, 44.15], [5.82, 3.9, 44.15], [3.9, 1.98, 44.15], [3.9, 3.9, 42.05], [5.82, 1.98, 42.05], [5.82, 1.98, 39.95], [5.82, 3.9, 39.95], [3.9, 1.98, 39.95], [3.9, 3.9, 37.85], [5.82, 1.98, 37.85], [5.82, 1.98, 35.75], [6.17, 3.9, 35.77], [3.89, 2.33, 35.72], [3.9, 3.9, 33.51], [5.82, 2.06, 33.64], [5.82, 1.98, 31.59], [5.68, 3.9, 31.21], [3.89, 1.85, 31.53]], "largest_force_eV_per_A": 0.012}, "notes_on_the_results": {"warnings": ["The slab of KZnF₃ carries a field, by which its levels are put 0.27 eV higher at the interface than in its middle. The values are less sure for that.", "In the slab of KZnF₃, the elements' potentials have shifted from the bulk's by amounts that differ by 0.32 eV, and their mean places its edges."]}, "run_times": ["structure search with the learned potential PET-MAD and D3 (136 atoms): 492 s on 16 vCPUs (AMD EPYC).", "r²SCAN+rVV10 potentials and edges of a bulk crystal in our DFT code, 2 runs (5 to 9 atoms): 5 to 6 s each on 16 vCPUs (AMD EPYC).", "HSE06 band edges of a bulk crystal in our DFT code, 2 runs (5 to 9 atoms): 7 to 14 s each on 16 vCPUs (AMD EPYC).", "r²SCAN+rVV10 relaxation of a slab in our DFT code, 5 runs (36 to 136 atoms): 31 to 230 s each on 16 vCPUs (AMD EPYC, Intel Xeon).", "r²SCAN+rVV10 single point of a slab in our DFT code, 5 runs (36 to 136 atoms): 34 to 210 s each on 16 vCPUs (AMD EPYC)."]}